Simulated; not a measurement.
{"property": "segregation of a dopant, solute or vacancy to a planar fault", "host": "Si", "host_structure": "hexagonal-diamond", "fault": "I3 (T2) stacking fault on (0 0 0 1)", "guest": "C on a site of Si, neutral", "series": ["Guests on sites of Si at the I3 (T2) stacking fault on (0 0 0 1) in hexagonal-diamond Si"], "definition": "A segregation energy is that of the cell with the guest at a site, less that with it at the reference, 14.6 Å from the fault's middle. A negative one means that the fault binds the guest. The record is for this charge alone, which needn't be the stable one.", "method": "r²SCAN in VASP 6.6.1, with plane waves and PAW, in a fixed periodic cell of 240 sites, in which the faults lie 32 Å apart and the guest 13.3 Å from its images. The learned potential PET-MAD, which knows no charge, relaxed 24 starts, with the guest or its neighbours pushed off each site. r²SCAN relaxed every atom, from each ideal site, shaken and without symmetry. It took the PAW files Si and C, and our own optimiser moved the atoms. Any Bader charges are critic2's, on VASP's grid, and any moments are within the PAW spheres. The plane waves had a cutoff of 500 eV, with Gaussian smearing of 0.01 eV, and energies are taken to zero width. The k-mesh was 2×2×1, shifted off Γ. Each final structure was run with and without spin, unless it had closed shells and a gap of over 0.4 eV, and the lower state kept. HSE06 and PBEsol repeated the main sites as single points on r²SCAN's structures, at 500 and 500 eV. The structures were scaled by 0.999 for PBEsol, which brings the pure host to that functional's own volume. HSE06 began from r²SCAN's spin, at the one k-point (¼, ¼, ¼) and with a coarser grid for the orbitals, and its energies add r²SCAN's change from those to its own mesh and grid. There is no spin–orbit coupling, and no vibration or temperature. Neighbours are listed out to 2.87 Å, or to 1.22 times the nearest one's distance if that is more. The clean fault's and the perfect crystal's values are from smaller cells, with their own meshes and cutoffs.", "known_errors": "No segregation energy has been checked against a measurement. Wider or longer cells moved ten guests' energies by 0.003 eV (3%) on average, and at most by 0.019. A search with about three times the starts, and harder shakes, changed one of 32 cases drawn at random by over 0.01 eV: an interstitial H, by 0.08. None of those guests had a lone pair. Any checks and tests that are quoted were made in another program, our DFT code, on like cells. On 33 cases in semiconductors, the two programs' segregation energies differed on average by 0.005 eV (2%) in r²SCAN and 0.004 (2%) in HSE06, and at most by 0.04 of 1.5 eV.", "segregation_energy_on_the_site_nearest_the_fault's_middle_eV": {"r2SCAN": -0.021, "HSE06": -0.017, "PBEsol": -0.018}, "lowest_site_near_the_fault": {"height_ang": -1.98, "segregation_energy_eV": {"r2SCAN": -0.055, "HSE06": -0.045, "PBEsol": -0.042}}, "sites": [{"height_ang": -1.19, "segregation_energy_eV": {"r2SCAN": -0.021, "HSE06": -0.017, "PBEsol": -0.018}, "r2SCAN": {"without_the_guest": {"stacking": "hexagonal", "neighbours_ang": "3 Si at 2.349, 1 Si at 2.372"}, "neighbours_ang": "3 Si at 2.007, 1 Si at 2.034", "move_off_the_site_ang": 0.01, "bader_charge_e": -2.4, "gap_on_a_mesh_that_misses_the_band_edges_eV": 0.89}}, {"height_ang": -1.98, "segregation_energy_eV": {"r2SCAN": -0.055, "HSE06": -0.045, "PBEsol": -0.042}, "r2SCAN": {"without_the_guest": {"stacking": "cubic", "neighbours_ang": "4 Si at 2.350"}, "neighbours_ang": "4 Si at 2.009", "move_off_the_site_ang": 0.0, "bader_charge_e": -2.4, "gap_on_a_mesh_that_misses_the_band_edges_eV": 0.88}}, {"height_ang": -4.33, "segregation_energy_eV": {"r2SCAN": -0.055, "HSE06": -0.044, "PBEsol": -0.043}, "r2SCAN": {"without_the_guest": {"stacking": "cubic", "neighbours_ang": "4 Si at 2.350"}, "neighbours_ang": "4 Si at 2.010", "move_off_the_site_ang": 0.0, "bader_charge_e": -2.4, "gap_on_a_mesh_that_misses_the_band_edges_eV": 0.9}}, {"height_ang": -5.13, "segregation_energy_eV": {"r2SCAN": -0.005}, "r2SCAN": {"without_the_guest": {"stacking": "hexagonal", "neighbours_ang": "3 Si at 2.349, 1 Si at 2.371"}, "neighbours_ang": "3 Si at 2.007, 1 Si at 2.037", "move_off_the_site_ang": 0.01, "bader_charge_e": -2.4, "gap_on_a_mesh_that_misses_the_band_edges_eV": 0.92}}, {"height_ang": -13.83, "segregation_energy_eV": {"r2SCAN": 0.0}, "r2SCAN": {"without_the_guest": {"stacking": "hexagonal", "neighbours_ang": "3 Si at 2.351, 1 Si at 2.369"}, "neighbours_ang": "3 Si at 2.006, 1 Si at 2.034", "move_off_the_site_ang": 0.01, "bader_charge_e": -2.4, "gap_on_a_mesh_that_misses_the_band_edges_eV": 0.95}}, {"height_ang": 14.63, "role": "the reference", "stands_at_eV": 0.0, "r2SCAN": {"without_the_guest": {"stacking": "hexagonal", "neighbours_ang": "3 Si at 2.351, 1 Si at 2.369"}, "neighbours_ang": "3 Si at 2.006, 1 Si at 2.035", "move_off_the_site_ang": 0.01, "bader_charge_e": -2.4, "gap_on_a_mesh_that_misses_the_band_edges_eV": 0.94}}], "change_in_the_fault's_energy_for_each_percent_of_those_sites_mJ_per_m2": {"about": "It's an estimate for dilute guests spread at random, with no segregation. One part sums the energies on the 8 atomic planes of Si nearest the fault, and is uncertain by about 0.5, from the reference alone. The other is from the fault's own stress, as each per cent changes the lattice by −0.412%, taken as alike along all axes.", "r2SCAN": 1.5, "its_parts": {"from_the_sites": -3.4}}, "relaxation_volume_at_the_reference_from_the_cell's_pressure_r2SCAN_ang3": -24.8, "clean_fault_r2SCAN": {"energy_mJ_per_m2": -84.4, "expansion_along_the_normal_ang": -0.052, "volume_for_each_site_ang3": 20.08}, "perfect_crystal_r2SCAN": {"space_group": "P6_3/mmc (194)", "unstrained_cell_to_which_the_indices_refer": {"a_ang": 3.829, "b_ang": 3.829, "c_ang": 6.337, "alpha": 90.0, "beta": 90.0, "gamma": 120.0}, "bulk_modulus_at_fixed_shape_and_sites_GPa": 97, "unstrained_gap_on_its_own_denser_mesh_eV": 0.62}, "structures_r2SCAN": {"about": "The atoms are those nearest the guest, in Å from it, with z along the fault's normal.", "cell_ang": [[11.487, -6.632, 0.0], [0.0, 13.264, 0.0], [0.0, 0.0, 31.632]], "at_a_height_of_-1.19_ang": ["C 0.000 0.000 0.000", "Si -1.638 -0.945 -0.669", "Si -0.001 1.892 -0.669", "Si 1.639 -0.946 -0.668", "Si 0.001 -0.001 2.034", "Si 1.876 3.223 0.013", "Si 1.859 -1.074 -3.049", "Si -1.853 -3.236 0.013", "Si -1.860 -1.074 -3.049", "Si 0.000 2.147 -3.050", "Si -3.730 0.013 0.014", "Si 3.731 0.012 0.014", "Si 1.854 -3.238 0.014", "Si -1.877 3.224 0.014", "Si -1.869 -1.080 3.080", "Si 0.001 2.159 3.080", "Si 1.871 -1.080 3.081"], "at_the_reference": ["C 0.000 0.000 0.000", "Si -1.635 -0.945 -0.673", "Si 1.637 -0.946 -0.671", "Si 0.001 1.890 -0.673", "Si 0.002 -0.001 2.035", "Si -3.728 0.013 0.014", "Si 1.878 3.222 0.014", "Si -1.851 -3.237 0.014", "Si -1.876 3.222 0.014", "Si 3.730 0.013 0.015", "Si 1.854 -3.238 0.015", "Si 1.862 -1.075 -3.072", "Si 0.001 2.148 -3.073", "Si -1.860 -1.076 -3.073", "Si -1.868 -1.080 3.082", "Si 0.001 2.159 3.083", "Si 1.872 -1.081 3.084", "Si 0.001 -0.001 -3.993"]}, "run_times": ["r²SCAN relaxation of the perfect crystal, in VASP (4 atoms): 144 s on 16 vCPUs (AMD EPYC).", "r²SCAN relaxation of a fault, with single points of it and of the perfect crystal, in VASP (20 atoms): 182 s on 32 vCPUs (AMD EPYC).", "a search of a guest's sites and forms on the learned potential PET-MAD (240 atoms): 130 s on 16 vCPUs (AMD EPYC).", "r²SCAN runs of the wide cell without a guest, in VASP, 2 runs (240 atoms): 1,220 to 2,358 s each on 32 vCPUs (AMD EPYC).", "r²SCAN relaxation and single point of a guest at one site, in VASP, 6 runs (240 atoms): 5,279 to 8,622 s each on 32 vCPUs (AMD EPYC, Intel Xeon).", "HSE06 single points on r²SCAN's structures, in VASP, 4 runs (240 atoms): 2,335 to 3,484 s each on 32 vCPUs (AMD EPYC, Intel Xeon).", "PBEsol search for the perfect crystal's volume, in VASP (4 atoms): 27 s on 16 vCPUs (AMD EPYC).", "PBEsol single points on r²SCAN's structures, in VASP, 4 runs (240 atoms): 486 to 741 s each on 32 vCPUs (AMD EPYC, Intel Xeon)."]}